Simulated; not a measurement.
{"formula": "Fr2ScInF6", "space_group": "Fm-3m", "property": "Bader charges", "method": {"name": "r²SCAN, with Bader's analysis of the density", "program": "our DFT code", "known_error": "In our tests on over 100 crystals, our DFT code's and VASP's mean charges of an element differed by 0.01 e in the median, and by about 0.3 e at most, in perchlorates, where our DFT code's match a calculation with all the electrons."}, "notes": ["A Bader charge is not an oxidation state: in a salt it's usually smaller, and in an alloy it also counts how the atoms share the space.", "Our own script averages the atoms' charges, and gives any maximum of the density on a bond between two like atoms of a non-metal or metalloid to those atoms.", "The values leave out spin–orbit coupling.", "The remaining notes are on the crystal's structure and ground state.", "Nearly all the compounds of Fr from which the hull is built are copies of like elements' compounds, so a missing competing phase is likelier than usual.", "The gap of a halide in r²SCAN is typically 25 to 35% too narrow, by our tests."], "structure": {"cell": {"a": 9.396}, "sites": [["Fr", "8c", 0.25, 0.25, 0.25], ["Sc", "4a", 0, 0, 0], ["In", "4b", 0.5, 0.5, 0.5], ["F", "24e", 0.2155, 0, 0]], "relaxed_in": "r²SCAN", "starting_structure": "a guess, made by putting other elements into another crystal's structure, with its cell estimated from like compounds, by learned potentials and a fit to DFT's volumes"}, "values": {"mean_charges_e": {"Fr": 0.92, "Sc": 2.22, "In": 0.95, "F": -0.84}, "mean_basin_volumes_Å3": {"Fr": 38.6, "Sc": 8.1, "In": 25.6, "F": 16.1}}, "ground_state": {"method": "r²SCAN", "program": "our DFT code", "energy_above_hull_meV_per_atom": 26, "magnetic_order": "none"}, "run_times": {"this_property": ["Our DFT code, r²SCAN single point with Bader charges (10 atoms, 6×6×6 k-mesh): 17 s on 4 vCPUs (Intel Xeon)."]}}